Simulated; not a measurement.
{"series": "O replaced by 2 Cl (1/3 for each (1×1) cell), on bare (110) faces of the class: oxide", "what_changes": "the material, and with it the slab's cell and thickness", "about": "These values are gathered from the members' own records, and the series may have further members that aren't given here. A pair of members is compared in the methods that have both. The methods disagree on it if two put it in opposite orders, each by more than any stated margin, and it's otherwise too close to tell if one is within that margin. Signs are counted likewise. A percentage is null where the mean size is within the margin. Agreement between methods doesn't show that they're right.", "quantities": [{"quantity": "the mean energy of O(surface) + 2 HCl(g) → 2 Cl(surface) + H₂O(g), in eV", "methods_and_checks": ["r²SCAN+rVV10, on the lowest structures that a search on learned potentials and DFT's relaxations found. A mean or a change counts from the starting surface. RPBE, rev-vdW-DF2 and HSE06 are single points on the r²SCAN+rVV10 structures and lattice, and of those only rev-vdW-DF2 has dispersion. The cell keeps the untreated lattice, so a modified layer can be strained. Energies have no zero-point, thermal or spin–orbit terms, and none is a barrier. These values haven't been checked against measurements."], "members": [{"member": "bare rutile GeO₂(110), at 1.9 per nm²", "note": "The added atoms lie on the surface, and break none of its back bonds.", "r²SCAN+rVV10": -1.25, "RPBE": -0.42, "rev-vdW-DF2": -1.08, "HSE06": -0.91}, {"member": "bare rutile SnO₂(110), at 1.6 per nm²", "note": "The added atoms lie on the surface, and break none of its back bonds.", "r²SCAN+rVV10": -2.36, "RPBE": -1.33, "rev-vdW-DF2": -2.01, "HSE06": -2.04}, {"member": "bare rutile TiO₂(110), at 1.7 per nm²", "note": "Back bonds broken in the cell, besides those of the atoms that were exchanged: 2. Added atoms that lie beneath a neighbour: 0.", "r²SCAN+rVV10": -1.27, "RPBE": -0.49, "rev-vdW-DF2": -1.11, "HSE06": -0.94}], "agreement": {"margin": 0.03, "all methods": {"on_each_member's_sign": {"agree": 3, "disagree": 0}, "on_each_pair's_order": {"agree": 2, "disagree": 0, "too_close_to_tell": 1}}, "RPBE against r²SCAN+rVV10": {"on_each_member's_sign": {"agree": 3, "disagree": 0}, "on_each_pair's_order": {"agree": 2, "disagree": 0, "too_close_to_tell": 1}, "mean_difference": 0.88, "mean_absolute_difference_as_percent_of_the_mean_size": 54.1, "mean_absolute_difference_in_changes_between_members_as_percent_of_their_mean_size": 22.5}, "rev-vdW-DF2 against r²SCAN+rVV10": {"on_each_member's_sign": {"agree": 3, "disagree": 0}, "on_each_pair's_order": {"agree": 2, "disagree": 0, "too_close_to_tell": 1}, "mean_difference": 0.227, "mean_absolute_difference_as_percent_of_the_mean_size": 13.9, "mean_absolute_difference_in_changes_between_members_as_percent_of_their_mean_size": 17.1}, "HSE06 against r²SCAN+rVV10": {"on_each_member's_sign": {"agree": 3, "disagree": 0}, "on_each_pair's_order": {"agree": 2, "disagree": 0, "too_close_to_tell": 1}, "mean_difference": 0.33, "mean_absolute_difference_as_percent_of_the_mean_size": 20.3, "mean_absolute_difference_in_changes_between_members_as_percent_of_their_mean_size": 1.8}}}, {"quantity": "the rise of the vacuum level over the slab's inside, in eV", "methods_and_checks": [{"for": ["bare rutile GeO₂(110), at 1.9 per nm²", "bare rutile SnO₂(110), at 1.6 per nm²"], "about": "r²SCAN+rVV10, on the lowest structures that a search on learned potentials and DFT's relaxations found. A mean or a change counts from the starting surface. RPBE, rev-vdW-DF2 and HSE06 are single points on the r²SCAN+rVV10 structures and lattice, and of those only rev-vdW-DF2 has dispersion. The cell keeps the untreated lattice, so a modified layer can be strained. Energies have no zero-point, thermal or spin–orbit terms, and none is a barrier. These values haven't been checked against measurements."}, {"for": ["bare rutile TiO₂(110), at 1.7 per nm²"], "about": "r²SCAN+rVV10, on the lowest structures that a search on learned potentials and DFT's relaxations found. A mean or a change counts from the starting surface. RPBE, rev-vdW-DF2 and HSE06 are single points on the r²SCAN+rVV10 structures and lattice, and of those only rev-vdW-DF2 has dispersion. The cell keeps the untreated lattice, so a modified layer can be strained. Energies have no zero-point, thermal or spin–orbit terms, and none is a barrier. These values haven't been checked against measurements. A rebuilt layer's shift of levels depends on the structure that its search ended in, which all the methods share. In 76 such layers a second search moved it by a mean 22% (0.24 eV) in r²SCAN+rVV10, and by up to 2 eV, with a change of sign. It moved 78 plain overlayers' shifts by a mean 4%, and seven of those by 0.05 to 0.5 eV."}], "members": [{"member": "bare rutile GeO₂(110), at 1.9 per nm²", "r²SCAN+rVV10": 0.05, "RPBE": 0.1, "rev-vdW-DF2": 0.02, "HSE06": 0.04}, {"member": "bare rutile SnO₂(110), at 1.6 per nm²", "r²SCAN+rVV10": 0.28, "RPBE": 0.33, "rev-vdW-DF2": 0.27, "HSE06": 0.27}, {"member": "bare rutile TiO₂(110), at 1.7 per nm²", "r²SCAN+rVV10": 0.73, "RPBE": 0.76, "rev-vdW-DF2": 0.66, "HSE06": 0.74}], "agreement": {"margin": 0.03, "all methods": {"on_each_member's_sign": {"agree": 2, "disagree": 0, "too_close_to_tell": 1}, "on_each_pair's_order": {"agree": 3, "disagree": 0}}, "RPBE against r²SCAN+rVV10": {"on_each_member's_sign": {"agree": 3, "disagree": 0}, "on_each_pair's_order": {"agree": 3, "disagree": 0}, "mean_difference": 0.0433, "mean_absolute_difference_as_percent_of_the_mean_size": 12.3, "mean_absolute_difference_in_changes_between_members_as_percent_of_their_mean_size": 2.9}, "rev-vdW-DF2 against r²SCAN+rVV10": {"on_each_member's_sign": {"agree": 2, "disagree": 0, "too_close_to_tell": 1}, "on_each_pair's_order": {"agree": 3, "disagree": 0}, "mean_difference": -0.0367, "mean_absolute_difference_as_percent_of_the_mean_size": 10.4, "mean_absolute_difference_in_changes_between_members_as_percent_of_their_mean_size": 8.8}, "HSE06 against r²SCAN+rVV10": {"on_each_member's_sign": {"agree": 3, "disagree": 0}, "on_each_pair's_order": {"agree": 3, "disagree": 0}, "mean_difference": -0.00333, "mean_absolute_difference_as_percent_of_the_mean_size": 2.8, "mean_absolute_difference_in_changes_between_members_as_percent_of_their_mean_size": 2.9}}}]}